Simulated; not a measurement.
{"reaction": "OsO4 + CH3OH → OsO3(CH3O)(OH)", "what": "Addition in the gas: the H–CH3O bond of CH3OH adds across Os=O, with CH3O going to Os.", "about": "One reaction of two uncharged molecules in the gas. The first is a precursor for atomic layer or chemical vapour deposition, a fragment of one or the product of its earlier exchanges, and the other a co-reactant, etchant, by-product or radical that it may meet. Such reactions run where doses overlap, and are only analogues of those on a surface. The reaction was listed by rule, so the same pair may react faster in another way, and its molecules may never have been made. Each is taken as a monomer, though some, such as BH3 and many of Al's, dimerise. Formulas show which atoms are joined, and no multiple bonds.", "method": {"program": "PySCF 2.15.1, in Gaussian basis sets with density fitting. Elements beyond Kr have scalar-relativistic core potentials, and lighter ones no relativity.", "search": "The learned potential OrbMol-v2 searched each molecule's shapes, conformers and spins. It sought the path from random guesses with the bonds half made, and by drawing the free molecules together, and followed each saddle down on both sides. Isomers of one complex are taken to interconvert freely.", "structures": "The lowest few forms of each molecule and the lowest path's saddles were relaxed in ωB97X-D3(BJ), in def2-TZVP with def2-SVP on C and H. So were that path's intermediates, and the reactants' complex and the deepest one where the potential binds them by over 34 kJ/mol, in one whole spin. That functional also gave the harmonic vibrations (by finite differences), the dipoles, the Mayer bond orders and the Hirshfeld charges, whose free atoms are spherical, spin-restricted Hartree–Fock ones.", "energies": "Single points on those structures in def2-TZVPD, with no counterpoise correction. ωB97M-V is the main method, and each molecule has the spin that is lowest in it. Open shells are unrestricted, and so is a singlet saddle, pair's complex or molecule with a partly filled d shell, where ωB97X-D3(BJ) finds that lower. Those states were tested for stability only in that functional, from which the others start. The d⁰ molecules of Cr, Ru and Os were tested too, unless a doubt says otherwise, but are taken as open shells only where all four functionals prefer that by 8 kJ/mol or more, since exact exchange favours it. Other singlet molecules are restricted and untested. r²SCAN has no exact exchange, and usually puts barriers too low. Spin–orbit coupling is left out, but for the levels of free O, OH and halogen atoms, which are from separate first-order PBE0 runs in our DFT code.", "CCSD(T)": "On restricted Hartree–Fock orbitals with a frozen core, in def2-TZVPP, plus MP2's change on going to def2-QZVPP. It isn't extrapolated to a complete basis. Transition metals' outer s and p shells, and the d shells of Ga to Br and In to I, are correlated in these valence bases with no counterpoise correction, which overbinds their saddles and complexes (by up to 26 kJ/mol, or 39%, in a few tests in MP2).", "thermal_terms": "Ideal gases at 1 bar, of rigid rotors with unscaled harmonic vibrations, each in one conformer. The entropy of modes under about 100 cm⁻¹ is damped by Grimme's formula. All the methods share these terms.", "rates": "Transition-state theory from the free reactants over each saddle, with Eckart's tunnelling. That is in series with their meeting, as hard spheres 5 Å across, and with the products' parting, by detailed balance with such a meeting (or for a single product, with its falling apart at kT/h). They're forward rates, in the limit of high pressure, with any complex in a steady state. An error of 10 kJ/mol changes one eightfold at 300 °C. The shared entropies' error can be tenfold too, and isn't in the spread."}, "known_errors": ["Against measurements on small molecules, ωB97M-V missed three of our five marks. Its reaction enthalpies are off by 7 kJ/mol on average (8%) in 27 cases with no transition metal, which passed, and by 20 (24%) in 14 with one, which missed. Its 16 rates of abstraction are off threefold on average, which passed. Its 12 other rates are off twentyfold, and their changes between like cases by 106%, which missed. The worst are its only two of transition metals: Ti(NMe2)4 with NH3 is ten million times too slow, for no known reason, and Fe(CO)4 with H2, which changes spin, 20,000 times too fast. Its 20 activation energies are off by 7 kJ/mol (42%), which missed. In that order CCSD(T), which lacks that Ti case, is off by 6%, 16%, elevenfold, eightfold and 21%. Four more cases have no calculated rate. Nearly all the rates are of silanes and germanes, and none is of Mo, W, Ru, Rh or Ir, nor of an exchange between centres, a silylation, an addition to an oxo or a transfer of O.", "In 47 random cases with a rate, most of them small, a separate search from other random starts gave one over ten times higher in 1 (2%), by 300,000 times, and over ten times lower in 2.", "DFT refines only the potential's lowest saddle for a stage, unless that fails. "], "molecules": {"OsO4": {"spin": "singlet", "charges_e": ["Os +0.97"], "dipole_D": 0.0, "symmetry_number": 12}, "CH3OH": {"spin": "singlet", "reacting_bonds": ["H–O 0.96 Å, order 0.98"], "dipole_D": 1.78, "symmetry_number": 1}, "OsO3(CH3O)(OH)": {"spin": "singlet", "reacting_bonds": ["Os–O 1.96 Å, order 0.82", "H–O 0.97 Å, order 0.94"], "charges_e": ["Os +0.93"], "dipole_D": 2.59, "symmetry_number": 1}}, "the_parted_bond_in_the_product": "H–O 1.89 Å, order 0.02", "reaction_enthalpy_at_298_K_kJ_mol": {"ωB97M-V": 62.1, "PW6B95-D3(BJ)": 59.5, "PBE0-D3(BJ)": 57.7, "r²SCAN-D4": 44.0, "CCSD(T)": 59.8, "range": "18.1 kJ/mol, 32% of their mean size", "signs": "agree"}, "of_which_zero_point_kJ_mol": 7.1, "reaction_entropy_at_298_K_J_mol_K": -154.7, "ωB97M-V_reaction_free_energy_at_1_bar_kJ_mol": {"100 °C": 120.1, "200 °C": 135.9, "300 °C": 151.4, "400 °C": 166.8}, "paths": [{"whole_spin": "singlet", "tries": 192, "path": "The lowest found. A lower one may exist.", "stages": [{"saddle_between": "the reactants' complex and the product, by descents in DFT", "imaginary_mode_cm-1": "1160i", "enthalpy_over_the_free_reactants_at_298_K_kJ_mol": {"ωB97M-V": 99.3, "PW6B95-D3(BJ)": 97.5, "PBE0-D3(BJ)": 90.8, "r²SCAN-D4": 77.1, "CCSD(T)": 95.2, "range": "22.2 kJ/mol, 24% of their mean size", "signs": "agree"}, "of_which_zero_point_kJ_mol": -4.1, "entropy_at_298_K_J_mol_K": -149.7, "parting": ["H–O 1.30 Å, order 0.37"], "forming": ["Os–O 2.15 Å, order 0.52", "H–O 1.14 Å, order 0.58"], "charge_on_the_first_reactants_atoms_e": 0.01, "structure_Å": "Os 0.00 0.00 0.00; O 0.42 1.63 0.13; O 1.50 -0.43 -0.94; O -0.19 -0.49 1.60; O -1.46 -0.01 -0.82; C -0.04 -3.13 0.53; H -1.10 -3.20 0.82; H 0.27 -4.08 0.08; H 0.57 -2.95 1.44; O 0.14 -2.10 -0.42; H 1.22 -1.53 -0.88"}]}], "rates": {"°C": [100, 200, 300, 400], "log10_rate_constant_cm3_per_molecule_and_s": {"ωB97M-V": [-27.8, -24.8, -22.9, -21.4], "PW6B95-D3(BJ)": [-27.5, -24.6, -22.7, -21.3], "PBE0-D3(BJ)": [-26.6, -23.9, -22.1, -20.8], "r²SCAN-D4": [-24.7, -22.4, -20.8, -19.7], "CCSD(T)": [-27.2, -24.4, -22.5, -21.1], "range": [3.1, 2.4, 2.1, 1.7]}, "ωB97M-V_log10_chance_per_collision": [-18.4, -15.5, -13.6, -12.2], "ωB97M-V_limited_at_300_°C_by": "a saddle", "ωB97M-V_tunnelling_factor_at_the_highest_saddle": [2.5, 1.8, 1.5, 1.3]}, "doubts": ["A single product has to lose its energy in collisions, so at a reactor's low pressure the rate can be far lower, or the product may fall apart in another way."], "run_times": ["search over shapes, conformers and spins, with the learned potential OrbMol-v2, 3 runs (5 to 11 atoms): 12 to 40 s each on 4 vCPUs (AMD EPYC).", "ωB97X-D3(BJ) relaxations and vibrations, and single points in four functionals, in PySCF, 4 runs (5 to 11 atoms): 267 to 1,652 s each on 8 vCPUs (AMD EPYC, Intel Xeon).", "ωB97X-D3(BJ) relaxations and vibrations, and single points in four functionals, in PySCF (6 atoms): 31 s on 4 vCPUs (AMD EPYC).", "search for a reaction's path, with the learned potential OrbMol-v2, 2 runs (11 atoms): 245 to 302 s each on 16 vCPUs (AMD EPYC).", "ωB97X-D3(BJ) saddle search and vibrations, and single points in four functionals, in PySCF (11 atoms): 1,444 s on 8 vCPUs (AMD EPYC).", "CCSD(T) in a triple-zeta basis, and MP2 in that and a quadruple-zeta one, in PySCF, 2 runs (11 atoms): 2,158 to 2,377 s each on 16 vCPUs (AMD EPYC).", "CCSD(T) in a triple-zeta basis, and MP2 in that and a quadruple-zeta one, in PySCF (5 atoms): 226 s on 8 vCPUs (Intel Xeon).", "CCSD(T) in a triple-zeta basis, and MP2 in that and a quadruple-zeta one, in PySCF (6 atoms): 21 s on 4 vCPUs (AMD EPYC)."]}